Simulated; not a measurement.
{"formula": "Y2TeSe", "space_group": "P6_3/mmc", "property": "Bader charges", "method": {"name": "r²SCAN+rVV10, with Bader's analysis of the density", "program": "our DFT code", "known_error": "In our tests on over 100 crystals, our DFT code's and VASP's mean charges of an element differed by 0.01 e in the median, and by about 0.3 e at most, in perchlorates, where our DFT code's match a calculation with all the electrons."}, "notes": ["A Bader charge is not an oxidation state: in a salt it's usually smaller, and in an alloy it also counts how the atoms share the space.", "Our own script averages the atoms' charges, and gives any maximum of the density on a bond between two like atoms of a non-metal or metalloid to those atoms.", "Electrons between the atoms, as in an electride, count as an atom's unless the density has a maximum there.", "The values leave out spin–orbit coupling."], "caution": "The crystal's structure or ground state is in some doubt; see the notes after the results.", "values": {"mean_charges_e": {"Y": 1.63, "Te": -1.48, "Se": -1.79}, "mean_basin_volumes_Å3": {"Y": 16.6, "Te": 39.6, "Se": 31.7}}, "structure": {"cell": {"a": 4.126, "c": 14.186}, "sites": [["Y", "4f", "1/3", "2/3", 0.6082], ["Te", "2c", "1/3", "2/3", 0.25], ["Se", "2a", 0, 0, 0]], "relaxed_in": "r²SCAN+rVV10", "starting_structure": "a guess, made by putting other elements into another crystal's structure, and relaxing or resizing it with learned potentials"}, "ground_state": {"method": "r²SCAN+rVV10", "program": "our DFT code", "energy_above_hull_meV_per_atom": 0, "magnetic_order": "none"}, "notes_on_the_results": {"notes": ["The remaining notes are on the crystal's structure and ground state.", "Learned potentials relaxed some other structures of this formula and put them higher, and DFT didn't calculate them, so one may still be lower."]}, "run_times": {"this_property": ["Our DFT code, r²SCAN+rVV10 single point with Bader charges (8 atoms, 576 k-points): 37 s on 4 vCPUs (Intel Xeon)."]}}